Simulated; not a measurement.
{"formula": "K4PaO5", "space_group": "P-1", "property": "band gap", "method": {"name": "HSE06, without phonons or spin–orbit coupling, but for the values that name the coupling", "program": "dft", "known_error": "We have no test on such magnets, and in our tests on 44 magnetic insulators of 3d metals HSE06 missed the measured gap by 0.7 eV on average."}, "notes": ["The least direct gap is taken within one spin.", "That is with the moments along c, and is only an estimate, since a magnet's band edges may be other states in the two methods.", "Coordinates of k are in the reciprocal axes of the conventional cell.", "The remaining notes are on the crystal's structure and ground state.", "Few compounds of Pa have been made, so a missing competing phase is likelier than usual.", "r²SCAN can choose the wrong magnetic order, or give one to a crystal that really has none."], "caution": "The crystal's structure or ground state is in some doubt; see the notes after the results.", "values": {"band_gap_eV": 1.04, "gap_type": "indirect", "valence_top_at": "zone-boundary point k = (0, 0.5, 0)", "conduction_bottom_at": "zone-boundary point k = (0.5, −0.5, 0)", "least_direct_gap_eV": 1.08, "least_direct_gap_at": "zone-boundary point k = (0.5, −0.5, 0.5)", "band_gap_with_spin_orbit_eV": 1.03, "sizes_of_the_largest_moments_within_atomic_spheres_μB": {"O": 0.3}}, "structure": {"cell": {"a": 6.543, "b": 6.469, "c": 9.821, "alpha": 108.97, "beta": 101.23, "gamma": 102.45}, "sites": [["K", "1a", 0, 0, 0], ["K", "1f", 0.5, 0, 0.5], ["K", "2i", -0.0019, 0.3882, 0.8006], ["K", "2i", 0.0193, 0.7994, 0.5954], ["K", "2i", 0.4997, 0.8001, 0.0955], ["Pa", "2i", 0.4944, 0.4036, 0.3019], ["O", "2i", 0.2853, 0.4057, 0.105], ["O", "2i", 0.2854, 0.0837, 0.2641], ["O", "2i", 0.2942, 0.2768, 0.6571], ["O", "2i", 0.296, 0.7467, 0.8102], ["O", "2i", 0.315, 0.5692, 0.4634]], "relaxed_in": "r²SCAN", "starting_structure": "a guess, made by putting other elements into another crystal's structure, and relaxing or resizing it with learned potentials"}, "ground_state": {"method": "r²SCAN", "program": "dft", "energy_above_hull_meV_per_atom": 52, "band_gap_eV": 0.19, "band_gap_with_spin_orbit_eV": 0.17, "magnetic_order": "ferromagnetic", "kind_of_order_is_decided_in_this_method": false}, "notes_on_the_results": {"notes": ["Both edges belong to the minority spin.", "The gap with spin–orbit coupling is HSE06's, less the 0.01 eV that the coupling takes from the gap in r²SCAN on this structure.", "The coupling changes the ground state's gap by at most a third, and on average narrows its direct gaps by under a third of the least one, so the bands are taken not to be inverted by it.", "The remaining notes are on the crystal's structure and ground state.", "The magnetic order is undecided, since the lowest states are too close to rank with confidence."]}, "run_times": {"this_property": ["HSE06 single point with band energies, 3 runs (20 atoms, 24 k-points, spin-polarised): from 16 min (bands at 7 k-points) to 29 min (bands at 14 k-points) on 16 vCPUs (Intel Xeon), summing to 70 min."]}}